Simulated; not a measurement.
{"material": "Pnma Cr₃C₂(100) on P6₃/mmc MoSe₂(0001)", "family": "metals on semiconductors and insulators", "design": {"substrate": "MoSe2", "film": "Cr3C2", "fit": 1}, "method": "One abrupt interface between two stoichiometric slabs in vacuum, at 0 K, with the film strained to the substrate. Indices are on the axes of each space group's standard setting. Each crystal was relaxed beforehand in r²SCAN+rVV10 in VASP. The learned potential PET-MAD ranked its faces and endings, and with D3 chose the arrangement, and but for magnetic metals and some other magnets set the film's thinning and inner displacements and each slab's far face, which DFT holds as they are. r²SCAN+rVV10 in our DFT code (PAW, 480 eV, dipole correction) relaxed up to 6 Å on each side of the interface, and the same atoms of each slab alone, for up to three pairs of endings. The values are those of the pair with the highest work of separation less the cost of its two cuts, which is the potential's less what the bare slabs gain in DFT. Band edges are those of the unstrained bulk crystals in HSE06, plus any spin–orbit shift from r²SCAN in VASP, lined up by the atoms' potentials in each slab's middle, and followed to the interface along any field there.", "check_against_measurements": {"summary": "The barriers were compared with published measurements on 249 pairs, whatever face was measured and with a pair's two barriers related by its measured gap, and were 0.45 eV off for electrons and 0.53 for holes (root mean square), with the largest misses on wide gaps. Their differences between two substrates under one metal beat predicting none, though for electrons only narrowly without the gaps of over 5 eV, but those between two metals on one substrate didn't: they were 0.44 eV off against 0.38, though 70% of those measured at 0.2 eV or more had the right sign. The works were compared with those of 62 pairs, mostly from liquid drops on ceramics or glass and then raised by 28% (the median by which the solid metals' calculated surface energies exceed their liquids' measured surface tensions), and were 0.76 J/m² too high on average, most of all on nitrides, SiC and diamond, and their differences were worse than predicting none (1.04 against 0.54 J/m²). The dipole is unchecked. Where two metals' barriers were calculated to differ by 0.65 eV or more, the measured difference was typically a third of that, so a ranking of metals is the calculation's, and may not hold in real contacts. The 25 electron barriers that were calculated at 0.6 eV or less, with 1.5 eV or more for holes, were 0.5 eV too low on average. About a fifth of the library was added after this comparison: most of its magnets, ordered alloys and semimetals, every crystal of over 24 atoms, and those with Pr, Nd or a noble gas. Eleven electron barriers with those metals, seven of them Cr's, were then 0.77 eV off, or 0.43 without Cr on BN, which was 2.2 eV too low. Three more were stopped unfinished.", "properties": {"electron barrier": {"bar": "missed, with an error in a change of substrate of 0.63 eV, against a bar of 0.40 and 1.31 for predicting no change", "least_change_taken_as_resolved": "0.65 eV"}, "hole barrier": {"bar": "missed, with an error in a change of substrate of 0.80 eV, against a bar of 0.40 and 1.71 for predicting no change", "least_change_taken_as_resolved": "0.8 eV"}}, "failed": {"a barrier's change between two metals on one substrate": "an error of 0.44 eV, against a bar of 0.40 and 0.38 for predicting no change", "work of separation": "an error in a change of 1.04 J/m², against a bar of 0.45 and 0.54 for predicting no change"}}, "known_limit": "Against measurements of liquid metals on crystals with a gap, this method's works of separation did worse than predicting no change. They are those of ideal, clean faces, and can be many times the measured ones, above all on diamond, SiC and nitrides.", "warnings": ["Cr₃C₂ is taken to have no magnetic order, and so has no spin here, whether or not r²SCAN would give it a moment.", "Nothing tests how far the two crystals would react in time, or whether this interface could be grown. Other faces, endings or oxygen contents can give very different values."], "substrate": {"formula": "MoSe2", "space_group": "P6_3/mmc", "lattice_lengths_A": [3.31, 3.31, 13.126], "face": "(0001)", "cells_in_the_ending": 1, "outer_planes_before_relaxing": "Se, Mo at 1.7 Å", "on_the_relaxed_bare_face": "each element's outermost atom lies at a depth of 0.0 Å for Se and 1.7 Å for Mo", "hse06_gap_eV": 1.4, "r2scan_rvv10_gap_without_spin_orbit_coupling_eV": 1.0, "spin_orbit_coupling_included": true, "bare_ionisation_energy_eV": 5.4, "bare_electron_affinity_eV": 4.0}, "film": {"formula": "Cr3C2", "space_group": "Pnma", "lattice_lengths_A": [5.432, 2.79, 11.383], "face": "(100)", "cells_in_the_ending": 1, "outer_planes_before_relaxing": "Cr₂, CrC at 0.7 Å, CrC at 1.2 Å, CrC at 1.6 Å", "on_the_relaxed_bare_face": "each element's outermost atom lies at a depth of 0.0 Å for Cr and 0.6 Å for C", "note": "The lattice lengths are the unstrained crystal's, and the bare levels the strained film's.", "bare_work_function_eV": 4.45}, "fit": "2 cells of Cr₃C₂(100) on 7 of MoSe₂(0001), with [010] along [1-100], in 66.4 Å² and 164 atoms; the film is strained by +2.8% and +1.8% in the plane and −1.7% along its normal", "values": {"electron_barrier_eV": 0.59, "hole_barrier_eV": 0.82, "work_of_separation_J_per_m2": 1.43, "shortest_distance_across_A": 2.31, "interface_dipole_eV": -0.13}, "standard_errors": {"work_of_separation_J_per_m2": 0.07, "electron_barrier_eV": 0.05, "hole_barrier_eV": 0.05, "interface_dipole_eV": 0.16, "shortest_distance_across_A": 0.01}, "definitions": {"electron_barrier_eV": "The substrate's conduction edge less the Fermi level.", "hole_barrier_eV": "The Fermi level less the substrate's valence edge.", "work_of_separation_J_per_m2": "The energy to part the interface into two relaxed slabs, with the film still strained.", "shortest_distance_across_A": "The shortest distance between an atom of the substrate and one of the film.", "interface_dipole_eV": "How far joining raises the film's levels against the substrate's, from where a common vacuum level puts them.", "standard_errors": "Rough allowances for tied endings, a field in a slab, charge in r²SCAN's bands or a semimetal's gap on the k-mesh. They aren't statistical, and leave out the method's own error."}, "search": ["the learned potential PET-MAD, with D3's dispersion, relaxed 30 placings of 3 pairs of endings, and has a work of separation of 1.59 J/m² for this one", "MoSe₂ ends, before relaxing and in one cell of its face, in Se, Mo at 1.7 Å", "Cr₃C₂ ends, before relaxing and in one cell of its face, in Cr₂, CrC at 0.7 Å, CrC at 1.2 Å, CrC at 1.6 Å"], "other_endings": ["in the same DFT with Cr₃C₂ ending in Cr, CrC at 0.6 Å, CrC at 1.1 Å, CrC at 1.5 Å (the cut goes through a plane of Cr₂, and leaves it partly filled, with Cr), which ranks 0.04 J/m² behind: electron barrier 0.49 eV, hole barrier 0.91 eV, dipole −0.45 eV and work of separation 1.28 J/m², with a bare work function of 4.04 eV for Cr₃C₂ and Cr–Se nearest across (its joined cell's furthest atom, of Cr, moved 0.51 Å)", "in the same DFT with Cr₃C₂ ending in CrC, CrC at 0.6 Å, CrC at 1.0 Å, CrC at 1.5 Å, which ranks 0.44 J/m² behind: electron barrier 0.47 eV, hole barrier 0.93 eV, dipole +0.19 eV and work of separation 0.88 J/m², with a bare work function of 4.65 eV for Cr₃C₂ and Cr–Se nearest across (its joined cell's furthest atom, of C, moved 0.46 Å)", "another pair of endings ties with the first, in this ranking or in the potential's alone, so its values could have come first"], "bonding": "shortest distance across 2.31 Å (Cr–Se, the film's atom first); contacts within 1.17 times their covalent radii and 0.7 Å of both atoms' shortest: Cr–Se 15.1 per nm² at 2.31–2.81 Å", "structure": {"cell_A": [[0.0, 5.733, 0.0], [-11.585, -2.867, 0.0], [0.0, 0.0, 48.0]], "symbols": "Se Mo Se Se Mo Se Se Mo Se Se Mo Se Se Mo Se Se Mo Se Se Mo Se Se Mo Se Se Mo Se Se Mo Se Se Mo Se Se Mo Se Se Mo Se Se Mo Se Se Mo Se Se Mo Se Se Mo Se Se Mo Se Se Mo Se Se Mo Se Se Mo Se Se Mo Se Se Mo Se Se Mo Se Se Mo Se Se Mo Se Se Mo Se Se Mo Se C Cr Cr C C Cr Cr C Cr Cr C Cr Cr C C Cr Cr C Cr Cr C Cr Cr C C Cr Cr C Cr Cr C Cr Cr C C Cr Cr C Cr Cr C Cr Cr C C Cr Cr C Cr Cr C Cr Cr C C Cr Cr C Cr Cr C Cr Cr C C Cr Cr C Cr Cr C Cr Cr C C Cr Cr C Cr Cr", "substrate_atoms": 84, "positions_from_the_learned_potential_A": [[-8.27, 0.96, 6.62], [-9.93, 1.91, 8.28], [-8.27, 0.95, 9.93], [-9.93, 1.91, 13.21], [-8.27, 0.96, 14.87], [-9.93, 1.91, 16.53], [-8.27, 0.96, 19.78], [-9.93, 1.91, 21.44], [-8.27, 0.96, 23.09], [-9.91, 1.91, 26.28], [-8.29, 0.94, 27.97], [-10.0, 1.86, 29.65], [-4.96, 0.96, 6.62], [-6.62, 1.91, 8.28], [-4.96, 0.95, 9.93], [-6.62, 1.91, 13.21], [-4.96, 0.96, 14.87], [-6.62, 1.91, 16.53], [-4.96, 0.96, 19.78], [-6.62, 1.91, 21.44], [-4.96, 0.96, 23.09], [-6.59, 1.87, 26.35], [-4.92, 0.98, 28.04], [-6.66, 1.88, 29.66], [-6.62, 3.82, 6.62], [-8.27, -0.96, 8.28], [-6.62, 3.82, 9.93], [-8.27, -0.96, 13.21], [-6.62, 3.82, 14.87], [-8.27, -0.96, 16.53], [-6.62, 3.82, 19.78], [-8.27, -0.96, 21.44], [-6.62, 3.82, 23.09], [-8.26, -0.97, 26.31], [-6.6, 3.79, 27.96], [-8.22, -0.98, 29.57], [-1.65, 0.96, 6.62], [-3.31, 1.91, 8.28], [-1.65, 0.95, 9.93], [-3.31, 1.91, 13.21], [-1.66, 0.96, 14.87], [-3.31, 1.91, 16.53], [-1.66, 0.96, 19.78], [-3.31, 1.91, 21.44], [-1.66, 0.96, 23.09], [-3.33, 1.91, 26.31], [-1.7, 1.08, 27.99], [-3.39, 2.0, 30.0], [-3.31, 3.82, 6.62], [-4.96, -0.96, 8.28], [-3.31, 3.82, 9.93], [-4.96, -0.96, 13.21], [-3.31, 3.82, 14.87], [-4.96, -0.96, 16.53], [-3.31, 3.82, 19.78], [-4.96, -0.96, 21.44], [-3.31, 3.82, 23.09], [-4.97, -0.93, 26.35], [-3.37, 3.76, 27.97], [-4.97, -0.97, 29.63], [-9.93, -1.91, 6.62], [-11.58, -0.96, 8.28], [-9.93, -1.91, 9.93], [0.0, 1.91, 13.21], [-9.93, -1.91, 14.87], [0.0, 1.91, 16.53], [-9.93, -1.91, 19.78], [0.0, 1.91, 21.44], [-9.93, -1.91, 23.09], [-0.02, 1.88, 26.3], [-9.91, -1.92, 27.94], [-11.51, -0.9, 29.7], [-11.58, 0.96, 6.62], [-1.65, 4.78, 8.28], [-11.58, 0.95, 9.93], [-1.66, 4.78, 13.21], [0.0, 3.82, 14.87], [-1.66, 4.78, 16.53], [0.0, 3.82, 19.78], [-1.66, 4.78, 21.44], [0.0, 3.82, 23.09], [-1.71, 4.85, 26.35], [-11.58, 0.95, 27.88], [-1.67, 4.8, 29.47], [-4.01, 1.68, 41.23], [-5.4, 0.25, 41.38], [-8.65, 1.68, 40.93], [-6.69, 1.68, 40.79], [-1.02, 0.25, 40.65], [-2.99, 0.24, 40.4], [-11.3, 1.68, 40.27], [-9.68, 0.25, 40.23], [-7.23, 0.25, 39.52], [-5.03, 1.68, 39.4], [-2.69, 1.68, 38.8], [-1.17, 0.25, 38.73], [-9.37, 1.68, 38.54], [-11.37, 1.68, 38.26], [-5.64, 0.25, 38.05], [-3.59, 0.25, 37.75], [-7.0, 1.68, 37.48], [-8.57, 0.25, 37.41], [-10.84, 0.25, 36.89], [-1.55, 1.68, 36.72], [-3.88, 1.68, 36.17], [-5.43, 0.24, 36.02], [-8.81, 1.68, 35.84], [-6.77, 1.69, 35.47], [-1.01, 0.25, 35.43], [-3.06, 0.24, 35.06], [-11.25, 1.68, 34.91], [-9.74, 0.25, 34.84], [-7.32, 0.22, 34.12], [-5.12, 1.69, 33.92], [-2.82, 1.67, 33.45], [-1.23, 0.28, 33.4], [-9.35, 1.69, 33.28], [-11.39, 1.68, 32.89], [-5.74, 0.26, 32.72], [-3.64, 0.26, 32.4], [-7.0, 1.72, 32.09], [-8.5, 0.28, 32.27], [-10.68, 0.27, 31.71], [-1.48, 1.62, 31.51], [-4.01, 4.54, 41.23], [-5.4, 3.11, 41.38], [-8.65, -1.18, 40.93], [-6.69, -1.19, 40.79], [-1.02, 3.12, 40.65], [-2.99, 3.11, 40.4], [-11.3, -1.19, 40.27], [-9.68, 3.11, 40.23], [-7.23, 3.11, 39.52], [-5.03, -1.19, 39.4], [-2.69, 4.55, 38.8], [-1.17, 3.11, 38.73], [-9.37, -1.19, 38.54], [-11.37, -1.19, 38.26], [-5.64, 3.11, 38.05], [-3.59, 3.11, 37.75], [-7.0, -1.19, 37.48], [-8.57, 3.11, 37.41], [-10.84, -2.62, 36.89], [-1.55, 4.55, 36.72], [-3.88, 4.55, 36.18], [-5.43, 3.12, 36.02], [-8.82, -1.18, 35.85], [-6.77, -1.18, 35.49], [-1.01, 3.11, 35.42], [-3.06, 3.11, 35.06], [-11.24, -1.19, 34.91], [-9.73, 3.12, 34.84], [-7.32, 3.15, 34.12], [-5.07, -1.19, 33.86], [-2.85, 4.52, 33.45], [-1.24, 3.04, 33.38], [-9.38, -1.17, 33.25], [-11.37, -1.2, 32.88], [-5.72, 3.13, 32.7], [-3.63, 3.03, 32.36], [-7.07, -1.15, 32.08], [-8.5, 3.12, 32.26], [-10.65, 3.06, 31.72], [-1.58, 4.57, 31.76]], "relaxed_positions_A": [[-8.27, 0.96, 6.62], [-9.93, 1.91, 8.28], [-8.27, 0.95, 9.93], [-9.93, 1.91, 13.21], [-8.27, 0.96, 14.87], [-9.93, 1.91, 16.53], [-8.27, 0.96, 19.78], [-9.93, 1.91, 21.44], [-8.27, 0.96, 23.09], [-9.88, 1.92, 26.28], [-8.26, 0.95, 27.97], [-9.98, 1.87, 29.64], [-4.96, 0.96, 6.62], [-6.62, 1.91, 8.28], [-4.96, 0.95, 9.93], [-6.62, 1.91, 13.21], [-4.96, 0.96, 14.87], [-6.62, 1.91, 16.53], [-4.96, 0.96, 19.78], [-6.62, 1.91, 21.44], [-4.96, 0.96, 23.09], [-6.58, 1.89, 26.32], [-4.92, 0.98, 28.01], [-6.64, 1.89, 29.65], [-6.62, 3.82, 6.62], [-8.27, -0.96, 8.28], [-6.62, 3.82, 9.93], [-8.27, -0.96, 13.21], [-6.62, 3.82, 14.87], [-8.27, -0.96, 16.53], [-6.62, 3.82, 19.78], [-8.27, -0.96, 21.44], [-6.62, 3.82, 23.09], [-8.23, -0.96, 26.31], [-6.57, 3.81, 27.95], [-8.16, -0.97, 29.6], [-1.65, 0.96, 6.62], [-3.31, 1.91, 8.28], [-1.65, 0.95, 9.93], [-3.31, 1.91, 13.21], [-1.66, 0.96, 14.87], [-3.31, 1.91, 16.53], [-1.66, 0.96, 19.78], [-3.31, 1.91, 21.44], [-1.66, 0.96, 23.09], [-3.32, 1.91, 26.3], [-1.68, 1.1, 27.99], [-3.4, 2.04, 29.92], [-3.31, 3.82, 6.62], [-4.96, -0.96, 8.28], [-3.31, 3.82, 9.93], [-4.96, -0.96, 13.21], [-3.31, 3.82, 14.87], [-4.96, -0.96, 16.53], [-3.31, 3.82, 19.78], [-4.96, -0.96, 21.44], [-3.31, 3.82, 23.09], [-4.95, -0.91, 26.3], [-3.36, 3.79, 27.94], [-4.93, -0.93, 29.64], [-9.93, -1.91, 6.62], [-11.58, -0.96, 8.28], [-9.93, -1.91, 9.93], [0.0, 1.91, 13.21], [-9.93, -1.91, 14.87], [0.0, 1.91, 16.53], [-9.93, -1.91, 19.78], [0.0, 1.91, 21.44], [-9.93, -1.91, 23.09], [0.02, 1.87, 26.31], [-9.87, -1.92, 27.96], [-11.47, -0.88, 29.71], [-11.58, 0.96, 6.62], [-1.65, 4.78, 8.28], [-11.58, 0.95, 9.93], [-1.66, 4.78, 13.21], [0.0, 3.82, 14.87], [-1.66, 4.78, 16.53], [0.0, 3.82, 19.78], [-1.66, 4.78, 21.44], [0.0, 3.82, 23.09], [-1.68, 4.85, 26.33], [-11.54, 0.95, 27.88], [-1.65, 4.79, 29.45], [-4.02, 1.66, 41.24], [-5.4, 0.23, 41.38], [-8.66, 1.67, 40.93], [-6.7, 1.67, 40.79], [-1.03, 0.24, 40.65], [-3.0, 0.23, 40.4], [-11.31, 1.67, 40.28], [-9.68, 0.24, 40.23], [-7.23, 0.24, 39.52], [-5.03, 1.67, 39.4], [-2.7, 1.67, 38.81], [-1.17, 0.24, 38.73], [-9.37, 1.67, 38.55], [-11.38, 1.67, 38.27], [-5.64, 0.23, 38.05], [-3.59, 0.24, 37.75], [-7.0, 1.67, 37.49], [-8.57, 0.24, 37.41], [-10.84, 0.24, 36.89], [-1.55, 1.67, 36.73], [-3.9, 1.67, 36.16], [-5.44, 0.24, 36.04], [-8.82, 1.67, 35.84], [-6.78, 1.68, 35.46], [-1.01, 0.23, 35.44], [-3.04, 0.23, 35.1], [-11.25, 1.67, 34.92], [-9.75, 0.24, 34.85], [-7.33, 0.22, 34.12], [-5.14, 1.68, 33.96], [-2.85, 1.65, 33.45], [-1.23, 0.26, 33.39], [-9.38, 1.69, 33.28], [-11.4, 1.68, 32.91], [-5.76, 0.25, 32.73], [-3.68, 0.23, 32.46], [-7.04, 1.72, 32.09], [-8.54, 0.26, 32.27], [-10.71, 0.24, 31.75], [-1.5, 1.63, 31.5], [-4.02, 4.53, 41.24], [-5.4, 3.1, 41.38], [-8.66, -1.2, 40.93], [-6.7, -1.2, 40.79], [-1.03, 3.1, 40.65], [-3.0, 3.1, 40.4], [-11.31, -1.2, 40.28], [-9.68, 3.1, 40.23], [-7.23, 3.1, 39.52], [-5.03, -1.2, 39.4], [-2.7, 4.53, 38.81], [-1.17, 3.1, 38.73], [-9.37, -1.2, 38.55], [-11.38, -1.2, 38.27], [-5.64, 3.1, 38.05], [-3.59, 3.1, 37.75], [-7.0, -1.2, 37.49], [-8.57, 3.1, 37.41], [-10.84, -2.63, 36.89], [-1.55, 4.54, 36.73], [-3.89, 4.53, 36.17], [-5.44, 3.1, 36.04], [-8.82, -1.19, 35.85], [-6.77, -1.19, 35.47], [-1.01, 3.1, 35.43], [-3.04, 3.1, 35.1], [-11.25, -1.2, 34.93], [-9.73, 3.11, 34.84], [-7.33, 3.13, 34.12], [-5.15, -1.21, 33.92], [-2.89, 4.5, 33.47], [-1.24, 3.05, 33.36], [-9.41, -1.19, 33.27], [-11.41, -1.2, 32.9], [-5.76, 3.11, 32.73], [-3.67, 3.04, 32.41], [-7.1, -1.13, 32.05], [-8.55, 3.12, 32.24], [-10.68, 3.07, 31.73], [-1.61, 4.57, 31.75]], "largest_force_eV_per_A": 0.055}, "run_times": ["structure search with the learned potential PET-MAD and D3 (164 atoms): 356 s on 16 vCPUs (AMD EPYC).", "r²SCAN+rVV10 potentials and edges of a bulk crystal in our DFT code (6 atoms): 5 s on 16 vCPUs (AMD EPYC).", "HSE06 band edges of a bulk crystal in our DFT code (6 atoms): 9 s on 16 vCPUs (AMD EPYC).", "r²SCAN+rVV10 relaxation of a slab in our DFT code, 7 runs (80 to 164 atoms): 75 to 1,582 s each on 16 vCPUs (AMD EPYC).", "r²SCAN+rVV10 single point of a slab in our DFT code, 3 runs (164 atoms): 315 to 425 s each on 60 vCPUs (AMD EPYC).", "r²SCAN+rVV10 single point of a slab in our DFT code, 4 runs (80 to 84 atoms): 42 to 148 s each on 16 vCPUs (AMD EPYC, Intel Xeon)."]}